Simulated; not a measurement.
{"material": "F-43m ZnTe(110) on R-3 CaSnO₃(01-12)", "family": "junctions of semiconductors and insulators", "design": {"substrate": "CaSnO3 R-3", "film": "ZnTe", "fit": 1}, "method": "One abrupt interface between two stoichiometric slabs in vacuum, at 0 K, with the film strained to the substrate. Indices are on the axes of each space group's standard setting. Each crystal was relaxed beforehand in r²SCAN+rVV10 in VASP. The learned potential PET-MAD ranked its faces and endings, and with D3 chose the arrangement, and but for magnetic metals and some other magnets set the film's thinning and inner displacements and each slab's far face, which DFT holds as they are. r²SCAN+rVV10 in our DFT code (PAW, 480 eV, dipole correction) relaxed up to 6 Å on each side of the interface, and the same atoms of each slab alone, for up to three pairs of endings. The values are those of the pair with the highest work of separation less the cost of its two cuts, which is the potential's less what the bare slabs gain in DFT. Band edges are those of the unstrained bulk crystals in HSE06, plus any spin–orbit shift from r²SCAN in VASP, lined up by the atoms' potentials in each slab's middle, and followed to the interface along any field there.", "check_against_measurements": {"summary": "The valence offsets were compared with published measurements on 103 pairs, whatever face was measured, and the conduction offsets on 40, many of them derived from measured gaps. They were 0.91 and 0.93 eV off (root mean square). Half of the valence offsets were within 0.38 eV, but 19 missed by over 1 eV, and the worst by 3.9 eV. Sorted afterwards, those with a face that is said to be made neutral by a partly filled plane, or with a warning of a field, did no better than predicting no change, and those with a gap of over 6 eV were about 1.2 eV off. The work and the dipole are unchecked. About a fifth of the library was added after this comparison: most of its magnets, ordered alloys and semimetals, every crystal of over 24 atoms, and those with Pr, Nd or a noble gas.", "properties": {"valence offset": {"bar": "missed, with a mean error in a change of 0.92 eV, against a bar of 0.35 and 1.76 for predicting no change", "least_change_taken_as_resolved": "0.95 eV"}, "conduction offset": {"bar": "missed, with a mean error in a change of 0.70 eV, against a bar of 0.35 and 1.42 for predicting no change", "least_change_taken_as_resolved": "0.95 eV"}}}, "known_limit": "Our DFT code often warns that a k-mesh, which is shifted off Γ, lacks the crystal's symmetry. For 107 bulk crystals with that warning, the HSE06 gaps were within 0.1 eV of VASP's. Its effect on the slabs is untested.", "warnings": ["Nothing tests how far the two crystals would react in time, or whether this interface could be grown. Other faces, endings or oxygen contents can give very different values."], "substrate": {"formula": "CaSnO3", "space_group": "R-3", "lattice_lengths_A": [5.504, 5.504, 15.254], "face": "(01-12)", "cells_in_the_ending": 1, "outer_planes_before_relaxing": "O₂, CaSn at 0.5 Å, O₂ at 1.3 Å, CaSnO at 2.2 Å", "on_the_relaxed_bare_face": "each element's outermost atom lies at a depth of 0.0 Å for O, 0.3 Å for Ca and 0.7 Å for Sn", "hse06_gap_eV": 4.8, "r2scan_rvv10_gap_without_spin_orbit_coupling_eV": 3.74, "spin_orbit_coupling_included": true, "bare_ionisation_energy_eV": 7.04, "bare_electron_affinity_eV": 2.23}, "film": {"formula": "ZnTe", "space_group": "F-43m", "lattice_lengths_A": [6.085, 6.085, 6.085], "face": "(110)", "cells_in_the_ending": 1, "outer_planes_before_relaxing": "ZnTe, ZnTe at 2.2 Å", "on_the_relaxed_bare_face": "each element's outermost atom lies at a depth of 0.0 Å for Te and 0.8 Å for Zn", "note": "The lattice lengths are the unstrained crystal's, and the bare levels the strained film's.", "hse06_gap_eV": 2.03, "r2scan_rvv10_gap_without_spin_orbit_coupling_eV": 1.83, "spin_orbit_coupling_included": true, "bare_ionisation_energy_eV": 5.35, "bare_electron_affinity_eV": 3.31}, "fit": "4 cells of ZnTe(110) on 3 of CaSnO₃(01-12), with [001] along [01-1-1], in 99.0 Å² and 222 atoms; the film is strained by −1.5% and −4.1% in the plane and +1.9% along its normal", "values": {"valence_offset_eV": 2.87, "conduction_offset_eV": 0.1, "work_of_separation_J_per_m2": 0.55, "shortest_distance_across_A": 1.98, "interface_dipole_eV": 1.18, "alignment": "between types I and II, as the two conduction edges are nearly level"}, "standard_errors": {}, "definitions": {"valence_offset_eV": "The film's valence edge less the substrate's.", "conduction_offset_eV": "The film's conduction edge less the substrate's.", "work_of_separation_J_per_m2": "The energy to part the interface into two relaxed slabs, with the film still strained.", "shortest_distance_across_A": "The shortest distance between an atom of the substrate and one of the film.", "interface_dipole_eV": "How far joining raises the film's levels against the substrate's, from where a common vacuum level puts them."}, "search": ["the learned potential PET-MAD, with D3's dispersion, relaxed 32 placings, and has a work of separation of 0.57 J/m² for this one", "CaSnO₃ ends, before relaxing and in one cell of its face, in O₂, CaSn at 0.5 Å, O₂ at 1.3 Å, CaSnO at 2.2 Å", "ZnTe ends, before relaxing and in one cell of its face, in ZnTe, ZnTe at 2.2 Å"], "other_endings": [], "bonding": "shortest distance across 1.98 Å (Zn–O, the film's atom first); contacts within 1.17 times their covalent radii and 0.7 Å of both atoms' shortest: Zn–O 3.0 per nm² at 1.98–2.02 Å, Te–Sn 2.0 per nm² at 2.99–3.00 Å, Te–Ca 2.0 per nm² at 3.58–3.59 Å", "structure": {"cell_A": [[0.0, 5.996, 0.0], [-16.511, 0.0, 0.0], [0.0, 0.0, 51.84]], "symbols": "O O Ca Sn O O Sn Ca O O O O Ca Sn O O Sn Ca O O O O Ca Sn O O Sn Ca O O O O Ca Sn O O Sn Ca O O O O Ca Sn O O Sn Ca O O O O Ca Sn O O Sn Ca O O O O Ca Sn O O Sn Ca O O O O Ca Sn O O Sn Ca O O O O Ca Sn O O Sn Ca O O O O Ca Sn O O Sn Ca O O O O Ca Sn O O Sn Ca O O O O Ca Sn O O Sn Ca O O O O Ca Sn O O Sn Ca O O O O Ca Sn O O Sn Ca O O O O Ca Sn O O Sn Ca O O Zn Te Zn Te Zn Te Zn Te Zn Te Zn Te Zn Te Zn Te Zn Te Zn Te Zn Te Zn Te Zn Te Zn Te Zn Te Zn Te Zn Te Zn Te Zn Te Zn Te Zn Te Zn Te Zn Te Zn Te Zn Te Zn Te Zn Te Zn Te Zn Te Zn Te Zn Te Zn Te Zn Te Zn Te Zn Te Zn Te", "substrate_atoms": 150, "positions_from_the_learned_potential_A": [[-10.39, 4.53, 6.54], [-9.32, 1.42, 6.81], [-8.4, 3.56, 6.82], [-5.46, 0.31, 7.19], [-6.67, 1.91, 7.61], [-7.2, 5.29, 7.87], [-8.28, 0.9, 8.57], [-11.05, 3.63, 8.69], [-10.05, 5.94, 9.0], [-8.9, 2.86, 9.12], [-7.58, 0.98, 10.51], [-6.46, 3.86, 10.79], [-11.03, 0.1, 10.99], [-8.26, 2.9, 11.07], [-9.38, 4.47, 11.77], [-9.88, 1.83, 11.94], [-11.01, 3.41, 12.63], [-8.26, 0.2, 12.76], [-7.29, 2.45, 12.92], [-6.17, 5.35, 13.18], [-10.34, 3.48, 14.57], [-9.22, 0.39, 14.83], [-8.26, 2.63, 14.99], [-5.5, 5.42, 15.12], [-6.63, 1.0, 15.81], [-7.13, 4.36, 15.98], [-8.26, 5.94, 16.67], [-11.01, 2.73, 16.8], [-10.05, 4.97, 16.96], [-8.92, 1.88, 17.22], [-7.59, 0.01, 18.61], [-6.47, 2.91, 18.87], [-11.01, 5.16, 19.03], [-8.26, 1.95, 19.16], [-9.38, 3.52, 19.85], [-9.88, 0.89, 20.03], [-11.01, 2.46, 20.68], [-8.22, 5.25, 20.82], [-7.31, 1.52, 21.02], [-6.12, 4.43, 21.25], [-10.41, 2.44, 22.61], [-9.17, 5.44, 22.86], [-8.33, 1.68, 23.1], [-5.43, 4.45, 23.18], [-6.59, 0.03, 23.93], [-7.06, 3.36, 23.94], [-8.2, 4.91, 24.66], [-10.99, 1.81, 25.11], [-9.8, 3.72, 24.81], [-9.01, 0.62, 25.48], [-4.89, 4.53, 6.54], [-3.82, 1.42, 6.81], [-2.9, 3.56, 6.82], [-16.47, 0.31, 7.19], [-1.16, 1.91, 7.61], [-1.7, 5.29, 7.87], [-2.78, 0.9, 8.57], [-5.54, 3.63, 8.69], [-4.55, 5.94, 9.0], [-3.4, 2.86, 9.12], [-2.07, 0.98, 10.51], [-0.96, 3.86, 10.79], [-5.52, 0.1, 10.99], [-2.75, 2.9, 11.07], [-3.88, 4.47, 11.77], [-4.38, 1.83, 11.94], [-5.5, 3.41, 12.63], [-2.75, 0.2, 12.76], [-1.79, 2.45, 12.92], [-0.67, 5.35, 13.18], [-4.84, 3.48, 14.57], [-3.71, 0.39, 14.83], [-2.75, 2.63, 14.99], [-0.0, 5.42, 15.12], [-1.12, 1.0, 15.81], [-1.63, 4.36, 15.98], [-2.75, 5.94, 16.67], [-5.5, 2.73, 16.8], [-4.54, 4.97, 16.96], [-3.42, 1.88, 17.22], [-2.09, 0.01, 18.61], [-0.96, 2.91, 18.87], [-5.5, 5.16, 19.03], [-2.75, 1.95, 19.16], [-3.88, 3.52, 19.85], [-4.38, 0.89, 20.03], [-5.51, 2.46, 20.71], [-2.76, 5.26, 20.83], [-1.8, 1.51, 21.03], [-0.67, 4.43, 21.32], [-4.78, 2.5, 22.6], [-3.62, 5.48, 22.94], [-2.7, 1.71, 23.12], [-16.49, 4.47, 23.25], [-1.08, 0.06, 24.17], [-1.54, 3.4, 24.19], [-2.78, 4.95, 24.79], [-5.54, 1.84, 24.95], [-4.44, 3.81, 24.89], [-3.76, 0.56, 25.65], [-15.89, 4.53, 6.54], [-14.82, 1.42, 6.81], [-13.91, 3.56, 6.82], [-10.96, 0.31, 7.19], [-12.17, 1.91, 7.61], [-12.71, 5.29, 7.87], [-13.78, 0.9, 8.57], [-0.04, 3.63, 8.69], [-15.56, 5.94, 9.0], [-14.41, 2.86, 9.12], [-13.08, 0.98, 10.51], [-11.96, 3.86, 10.79], [-0.02, 0.1, 10.99], [-13.76, 2.9, 11.07], [-14.88, 4.47, 11.77], [-15.39, 1.83, 11.94], [-16.51, 3.41, 12.63], [-13.76, 0.2, 12.76], [-12.8, 2.45, 12.92], [-11.67, 5.35, 13.18], [-15.84, 3.48, 14.57], [-14.72, 0.39, 14.83], [-13.76, 2.63, 14.99], [-11.01, 5.42, 15.12], [-12.13, 1.0, 15.81], [-12.63, 4.36, 15.98], [-13.76, 5.94, 16.67], [-16.51, 2.73, 16.8], [-15.55, 4.97, 16.96], [-14.42, 1.88, 17.22], [-13.09, 0.01, 18.61], [-11.97, 2.91, 18.87], [-16.51, 5.16, 19.03], [-13.76, 1.95, 19.16], [-14.88, 3.52, 19.85], [-15.39, 0.89, 20.03], [-0.0, 2.46, 20.72], [-13.76, 5.26, 20.83], [-12.81, 1.49, 20.99], [-11.69, 4.39, 21.28], [-15.84, 2.5, 22.65], [-14.73, 5.58, 22.92], [-13.69, 1.75, 23.02], [-10.92, 4.42, 23.19], [-12.03, 0.04, 23.91], [-12.55, 3.4, 24.1], [-13.68, 5.0, 24.62], [-16.29, 1.83, 25.12], [-15.32, 3.86, 24.84], [-14.18, 0.65, 25.69], [-0.89, 5.48, 44.52], [-2.95, 4.21, 45.3], [-2.95, 2.99, 42.98], [-0.88, 1.4, 42.83], [-0.88, 5.94, 40.65], [-2.95, 4.37, 40.72], [-2.95, 2.97, 38.5], [-0.88, 1.4, 38.5], [-0.88, 5.97, 36.31], [-2.95, 4.4, 36.31], [-2.95, 2.97, 34.11], [-0.88, 1.4, 34.11], [-0.91, 5.88, 32.04], [-3.02, 4.41, 31.96], [-3.0, 2.79, 29.94], [-0.83, 1.39, 29.96], [-0.83, 5.4, 28.4], [-2.79, 4.03, 27.63], [-5.02, 5.48, 44.52], [-7.08, 4.21, 45.3], [-7.08, 2.99, 42.98], [-5.01, 1.4, 42.83], [-5.01, 5.94, 40.65], [-7.07, 4.37, 40.72], [-7.07, 2.97, 38.5], [-5.01, 1.4, 38.5], [-5.01, 5.97, 36.31], [-7.07, 4.4, 36.31], [-7.07, 2.97, 34.11], [-5.01, 1.4, 34.11], [-5.09, 0.0, 31.87], [-7.1, 4.38, 31.85], [-7.07, 3.02, 29.55], [-5.05, 1.32, 29.58], [-4.58, 5.86, 27.31], [-6.93, 4.54, 27.35], [-9.15, 5.48, 44.52], [-11.21, 4.21, 45.3], [-11.2, 2.99, 42.98], [-9.14, 1.4, 42.83], [-9.14, 5.94, 40.65], [-11.2, 4.37, 40.72], [-11.2, 2.97, 38.5], [-9.14, 1.4, 38.5], [-9.14, 5.97, 36.31], [-11.2, 4.4, 36.31], [-11.2, 2.97, 34.11], [-9.14, 1.4, 34.11], [-9.13, 0.06, 31.8], [-11.15, 4.4, 31.91], [-11.28, 3.13, 29.6], [-9.18, 1.52, 29.56], [-9.18, 0.02, 27.37], [-11.39, 4.54, 27.41], [-13.27, 5.48, 44.52], [-15.34, 4.21, 45.3], [-15.33, 2.99, 42.98], [-13.27, 1.4, 42.83], [-13.27, 5.94, 40.65], [-15.33, 4.37, 40.72], [-15.33, 2.97, 38.5], [-13.27, 1.4, 38.5], [-13.27, 5.97, 36.31], [-15.33, 4.4, 36.31], [-15.33, 2.97, 34.11], [-13.27, 1.4, 34.11], [-13.17, 5.98, 31.92], [-15.28, 4.47, 32.07], [-15.22, 2.94, 30.03], [-13.23, 1.38, 29.72], [-13.62, 0.01, 27.51], [-15.35, 4.04, 27.75]], "relaxed_positions_A": [[-10.39, 4.53, 6.54], [-9.32, 1.42, 6.81], [-8.4, 3.56, 6.82], [-5.46, 0.31, 7.19], [-6.67, 1.91, 7.61], [-7.2, 5.29, 7.87], [-8.28, 0.9, 8.57], [-11.05, 3.63, 8.69], [-10.05, 5.94, 9.0], [-8.9, 2.86, 9.12], [-7.58, 0.98, 10.51], [-6.46, 3.86, 10.79], [-11.03, 0.1, 10.99], [-8.26, 2.9, 11.07], [-9.38, 4.47, 11.77], [-9.88, 1.83, 11.94], [-11.01, 3.41, 12.63], [-8.26, 0.2, 12.76], [-7.29, 2.45, 12.92], [-6.17, 5.35, 13.18], [-10.34, 3.48, 14.57], [-9.22, 0.39, 14.83], [-8.26, 2.63, 14.99], [-5.5, 5.42, 15.12], [-6.63, 1.0, 15.81], [-7.13, 4.36, 15.98], [-8.26, 5.94, 16.67], [-11.01, 2.73, 16.8], [-10.05, 4.97, 16.96], [-8.92, 1.88, 17.22], [-7.59, 0.01, 18.61], [-6.47, 2.91, 18.87], [-11.01, 5.16, 19.03], [-8.26, 1.95, 19.16], [-9.38, 3.52, 19.85], [-9.88, 0.89, 20.03], [-11.01, 2.46, 20.69], [-8.22, 5.25, 20.82], [-7.31, 1.52, 21.02], [-6.11, 4.43, 21.25], [-10.4, 2.45, 22.6], [-9.16, 5.44, 22.86], [-8.33, 1.68, 23.09], [-5.43, 4.46, 23.18], [-6.58, 0.04, 23.92], [-7.07, 3.37, 23.93], [-8.2, 4.92, 24.66], [-10.98, 1.82, 25.1], [-9.8, 3.73, 24.8], [-9.0, 0.64, 25.48], [-4.89, 4.53, 6.54], [-3.82, 1.42, 6.81], [-2.9, 3.56, 6.82], [-16.47, 0.31, 7.19], [-1.16, 1.91, 7.61], [-1.7, 5.29, 7.87], [-2.78, 0.9, 8.57], [-5.54, 3.63, 8.69], [-4.55, 5.94, 9.0], [-3.4, 2.86, 9.12], [-2.07, 0.98, 10.51], [-0.96, 3.86, 10.79], [-5.52, 0.1, 10.99], [-2.75, 2.9, 11.07], [-3.88, 4.47, 11.77], [-4.38, 1.83, 11.94], [-5.5, 3.41, 12.63], [-2.75, 0.2, 12.76], [-1.79, 2.45, 12.92], [-0.67, 5.35, 13.18], [-4.84, 3.48, 14.57], [-3.71, 0.39, 14.83], [-2.75, 2.63, 14.99], [0.0, 5.42, 15.12], [-1.12, 1.0, 15.81], [-1.63, 4.36, 15.98], [-2.75, 5.94, 16.67], [-5.5, 2.73, 16.8], [-4.54, 4.97, 16.96], [-3.42, 1.88, 17.22], [-2.09, 0.01, 18.61], [-0.96, 2.91, 18.87], [-5.5, 5.16, 19.03], [-2.75, 1.95, 19.16], [-3.88, 3.52, 19.85], [-4.38, 0.89, 20.03], [-5.5, 2.46, 20.71], [-2.76, 5.26, 20.83], [-1.8, 1.51, 21.03], [-0.67, 4.42, 21.32], [-4.77, 2.5, 22.6], [-3.62, 5.47, 22.94], [-2.7, 1.71, 23.12], [-16.49, 4.46, 23.25], [-1.08, 0.06, 24.17], [-1.54, 3.4, 24.17], [-2.78, 4.95, 24.79], [-5.54, 1.84, 24.95], [-4.44, 3.82, 24.88], [-3.76, 0.57, 25.64], [-15.89, 4.53, 6.54], [-14.82, 1.42, 6.81], [-13.91, 3.56, 6.82], [-10.96, 0.31, 7.19], [-12.17, 1.91, 7.61], [-12.71, 5.29, 7.87], [-13.78, 0.9, 8.57], [-0.04, 3.63, 8.69], [-15.56, 5.94, 9.0], [-14.41, 2.86, 9.12], [-13.08, 0.98, 10.51], [-11.96, 3.86, 10.79], [-0.02, 0.1, 10.99], [-13.76, 2.9, 11.07], [-14.88, 4.47, 11.77], [-15.39, 1.83, 11.94], [-16.51, 3.41, 12.63], [-13.76, 0.2, 12.76], [-12.8, 2.45, 12.92], [-11.67, 5.35, 13.18], [-15.84, 3.48, 14.57], [-14.72, 0.39, 14.83], [-13.76, 2.63, 14.99], [-11.01, 5.42, 15.12], [-12.13, 1.0, 15.81], [-12.63, 4.36, 15.98], [-13.76, 5.94, 16.67], [-16.51, 2.73, 16.8], [-15.55, 4.97, 16.96], [-14.42, 1.88, 17.22], [-13.09, 0.01, 18.61], [-11.97, 2.91, 18.87], [-16.51, 5.16, 19.03], [-13.76, 1.95, 19.16], [-14.88, 3.52, 19.85], [-15.39, 0.89, 20.03], [0.0, 2.46, 20.72], [-13.76, 5.26, 20.83], [-12.81, 1.5, 20.99], [-11.69, 4.4, 21.28], [-15.83, 2.5, 22.64], [-14.73, 5.57, 22.91], [-13.69, 1.75, 23.03], [-10.92, 4.42, 23.19], [-12.03, 0.04, 23.9], [-12.55, 3.41, 24.09], [-13.69, 5.0, 24.61], [-16.29, 1.82, 25.11], [-15.32, 3.85, 24.83], [-14.18, 0.66, 25.67], [-0.9, 5.48, 44.54], [-2.96, 4.21, 45.32], [-2.95, 2.99, 43.0], [-0.89, 1.41, 42.85], [-0.89, 5.95, 40.67], [-2.95, 4.38, 40.74], [-2.95, 2.97, 38.52], [-0.89, 1.41, 38.52], [-0.89, 5.97, 36.32], [-2.95, 4.41, 36.32], [-2.95, 2.97, 34.13], [-0.89, 1.41, 34.13], [-0.91, 5.89, 32.05], [-3.02, 4.41, 31.98], [-3.02, 2.78, 29.97], [-0.84, 1.4, 29.96], [-0.84, 5.4, 28.42], [-2.8, 4.02, 27.63], [-5.02, 5.48, 44.54], [-7.09, 4.21, 45.32], [-7.08, 2.99, 43.0], [-5.02, 1.41, 42.85], [-5.01, 5.95, 40.67], [-7.08, 4.38, 40.74], [-7.08, 2.97, 38.52], [-5.01, 1.41, 38.52], [-5.02, 5.97, 36.32], [-7.08, 4.41, 36.32], [-7.08, 2.97, 34.13], [-5.01, 1.41, 34.13], [-5.09, 0.01, 31.88], [-7.11, 4.39, 31.86], [-7.07, 3.02, 29.57], [-5.06, 1.32, 29.57], [-4.57, 5.85, 27.3], [-6.94, 4.53, 27.35], [-9.15, 5.48, 44.54], [-11.21, 4.21, 45.32], [-11.21, 2.99, 43.0], [-9.14, 1.41, 42.85], [-9.14, 5.95, 40.67], [-11.21, 4.38, 40.74], [-11.21, 2.97, 38.52], [-9.14, 1.41, 38.52], [-9.14, 5.97, 36.32], [-11.21, 4.41, 36.32], [-11.21, 2.97, 34.13], [-9.14, 1.41, 34.13], [-9.13, 0.07, 31.81], [-11.15, 4.41, 31.93], [-11.29, 3.16, 29.61], [-9.2, 1.53, 29.56], [-9.17, 0.03, 27.36], [-11.39, 4.54, 27.41], [-13.28, 5.48, 44.54], [-15.34, 4.21, 45.32], [-15.34, 2.99, 43.0], [-13.27, 1.41, 42.85], [-13.27, 5.95, 40.67], [-15.33, 4.38, 40.74], [-15.33, 2.97, 38.52], [-13.27, 1.41, 38.52], [-13.27, 5.97, 36.32], [-15.33, 4.41, 36.32], [-15.33, 2.97, 34.13], [-13.27, 1.41, 34.13], [-13.18, 5.99, 31.93], [-15.28, 4.47, 32.07], [-15.23, 2.95, 30.03], [-13.23, 1.39, 29.73], [-13.64, 0.04, 27.51], [-15.35, 4.06, 27.74]], "largest_force_eV_per_A": 0.049}, "run_times": ["structure search with the learned potential PET-MAD and D3 (222 atoms): 491 s on 16 vCPUs (AMD EPYC).", "r²SCAN+rVV10 potentials and edges of a bulk crystal in our DFT code, 2 runs (2 to 10 atoms): 4 to 6 s each on 16 vCPUs (AMD EPYC).", "HSE06 band edges of a bulk crystal in our DFT code, 2 runs (2 to 10 atoms): 25 to 26 s each on 16 vCPUs (Intel Xeon).", "r²SCAN+rVV10 relaxation of a slab in our DFT code, 3 runs (72 to 222 atoms): 77 to 2,839 s each on 16 vCPUs (AMD EPYC, Intel Xeon).", "r²SCAN+rVV10 single point of a slab in our DFT code, 3 runs (72 to 222 atoms): 80 to 440 s each on 16 vCPUs (Intel Xeon)."]}